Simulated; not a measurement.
{"series": "Wet etching by water, helped by NH₄⁺, with 3 further water molecules: Si(OSiH₃)₂R–OSiH₃", "what_changes": "the group R on the centre", "about": "These values are gathered from the members' own records, and the series may have further members that aren't given here. A pair of members is compared in the methods that have both. The methods disagree on it if two put it in opposite orders, each by more than any stated margin, and it's otherwise too close to tell if one is within that margin. Signs are counted likewise. A percentage is null where the mean size is within the margin. Agreement between methods doesn't show that they're right.", "quantities": [{"quantity": "the free-energy barrier at 25 °C, in kJ/mol, as the largest rise from the separate reactants, their complex or an intermediate", "methods_and_checks": ["Each cluster is a free molecule, whose name gives the bond that breaks after a dash, or as atoms 1 and 2 of its SMILES, and one step's rate isn't a film's etch rate. The functionals' values are def2-TZVPD single points by PySCF 2.15.1, in SMD water unless another continuum is named, on B3LYP-D4's structures, which a learned potential proposed, and with B3LYP-D4's vibrations. Any CCSD(T) is Psi4 1.11's DLPNO, with MP2's correction to the basis limit and ωB97M-V's solvation. The separate reactants are the cluster alone, and the etchant with its waters, each at 1 mol/L but for water, which is pure. Every method's barrier is along the path whose top is the lowest found by ωB97M-V, though it may start from a minimum beside that path, and every method's highest free energy is on that same path, which needn't be the lowest by the other methods. These calculations missed their check against measurements. ωB97M-V's barriers are 13 kJ/mol (17%) off on average for molecules in water, and order 49 of 53 clearly different pairs rightly, but its differences are about as far off as the measured ones are large. Against films' etch rates it's 27 kJ/mol (30%) off for Si, Ge and their compounds, and 44 (54%) too low for metals' oxides. It orders only 24 of 35 clear pairs of films rightly, and wrongly makes nitride faster than silica in dilute HF, and Ge slower than Si in H₂O₂.", "Water's own path also runs in such a bath, so a barrier above water's doesn't mean that this etchant slows the step."], "members": [{"member": "Si(OSiH₃)₂(OH)–OSiH₃", "note": "Associative.", "ωB97M-V": 96.4, "PBE0-D3(BJ)": 90.1, "r²SCAN-D4": 79.8, "LC-ωPBE-D3(BJ)": 97.4, "ωB97M-V in C-PCM": 107.9}, {"member": "Si(OSiH₃)₂F–OSiH₃", "note": "Associative.", "ωB97M-V": 74.8, "PBE0-D3(BJ)": 71.6, "r²SCAN-D4": 63.2, "LC-ωPBE-D3(BJ)": 73.1, "ωB97M-V in C-PCM": 89.0}, {"member": "Si(OSiH₃)₂(CH₃)–OSiH₃", "note": "Associative.", "ωB97M-V": 128.4, "PBE0-D3(BJ)": 118.4, "r²SCAN-D4": 106.7, "LC-ωPBE-D3(BJ)": 125.3, "ωB97M-V in C-PCM": 138.1}], "agreement": {"margin": 4.0, "all methods": {"on_each_member's_sign": {"agree": 3, "disagree": 0}, "on_each_pair's_order": {"agree": 3, "disagree": 0}}, "PBE0-D3(BJ) against ωB97M-V": {"on_each_member's_sign": {"agree": 3, "disagree": 0}, "on_each_pair's_order": {"agree": 3, "disagree": 0}, "mean_difference": -6.5, "mean_absolute_difference_as_percent_of_the_mean_size": 6.5, "mean_absolute_difference_in_changes_between_members_as_percent_of_their_mean_size": 12.7}, "r²SCAN-D4 against ωB97M-V": {"on_each_member's_sign": {"agree": 3, "disagree": 0}, "on_each_pair's_order": {"agree": 3, "disagree": 0}, "mean_difference": -16.6, "mean_absolute_difference_as_percent_of_the_mean_size": 16.7, "mean_absolute_difference_in_changes_between_members_as_percent_of_their_mean_size": 18.8}, "LC-ωPBE-D3(BJ) against ωB97M-V": {"on_each_member's_sign": {"agree": 3, "disagree": 0}, "on_each_pair's_order": {"agree": 3, "disagree": 0}, "mean_difference": -1.27, "mean_absolute_difference_as_percent_of_the_mean_size": 1.9, "mean_absolute_difference_in_changes_between_members_as_percent_of_their_mean_size": 7.6}, "ωB97M-V in C-PCM against ωB97M-V": {"on_each_member's_sign": {"agree": 3, "disagree": 0}, "on_each_pair's_order": {"agree": 3, "disagree": 0}, "mean_difference": 11.8, "mean_absolute_difference_as_percent_of_the_mean_size": 11.8, "mean_absolute_difference_in_changes_between_members_as_percent_of_their_mean_size": 8.4}}}, {"quantity": "the path's highest free energy above the separate reactants at 25 °C, in kJ/mol", "methods_and_checks": ["Each cluster is a free molecule, whose name gives the bond that breaks after a dash, or as atoms 1 and 2 of its SMILES, and one step's rate isn't a film's etch rate. The functionals' values are def2-TZVPD single points by PySCF 2.15.1, in SMD water unless another continuum is named, on B3LYP-D4's structures, which a learned potential proposed, and with B3LYP-D4's vibrations. Any CCSD(T) is Psi4 1.11's DLPNO, with MP2's correction to the basis limit and ωB97M-V's solvation. The separate reactants are the cluster alone, and the etchant with its waters, each at 1 mol/L but for water, which is pure. Every method's barrier is along the path whose top is the lowest found by ωB97M-V, though it may start from a minimum beside that path, and every method's highest free energy is on that same path, which needn't be the lowest by the other methods. These calculations missed their check against measurements. ωB97M-V's barriers are 13 kJ/mol (17%) off on average for molecules in water, and order 49 of 53 clearly different pairs rightly, but its differences are about as far off as the measured ones are large. Against films' etch rates it's 27 kJ/mol (30%) off for Si, Ge and their compounds, and 44 (54%) too low for metals' oxides. It orders only 24 of 35 clear pairs of films rightly, and wrongly makes nitride faster than silica in dilute HF, and Ge slower than Si in H₂O₂.", "Water's own path also runs in such a bath, so a barrier above water's doesn't mean that this etchant slows the step."], "members": [{"member": "Si(OSiH₃)₂(OH)–OSiH₃", "ωB97M-V": 96.4, "PBE0-D3(BJ)": 90.1, "r²SCAN-D4": 79.8, "LC-ωPBE-D3(BJ)": 97.4, "ωB97M-V in C-PCM": 107.9}, {"member": "Si(OSiH₃)₂F–OSiH₃", "ωB97M-V": 74.8, "PBE0-D3(BJ)": 71.6, "r²SCAN-D4": 63.2, "LC-ωPBE-D3(BJ)": 73.1, "ωB97M-V in C-PCM": 89.0}, {"member": "Si(OSiH₃)₂(CH₃)–OSiH₃", "ωB97M-V": 128.4, "PBE0-D3(BJ)": 118.4, "r²SCAN-D4": 106.7, "LC-ωPBE-D3(BJ)": 125.3, "ωB97M-V in C-PCM": 138.1}], "agreement": {"margin": 4.0, "all methods": {"on_each_member's_sign": {"agree": 3, "disagree": 0}, "on_each_pair's_order": {"agree": 3, "disagree": 0}}, "PBE0-D3(BJ) against ωB97M-V": {"on_each_member's_sign": {"agree": 3, "disagree": 0}, "on_each_pair's_order": {"agree": 3, "disagree": 0}, "mean_difference": -6.5, "mean_absolute_difference_as_percent_of_the_mean_size": 6.5, "mean_absolute_difference_in_changes_between_members_as_percent_of_their_mean_size": 12.7}, "r²SCAN-D4 against ωB97M-V": {"on_each_member's_sign": {"agree": 3, "disagree": 0}, "on_each_pair's_order": {"agree": 3, "disagree": 0}, "mean_difference": -16.6, "mean_absolute_difference_as_percent_of_the_mean_size": 16.7, "mean_absolute_difference_in_changes_between_members_as_percent_of_their_mean_size": 18.8}, "LC-ωPBE-D3(BJ) against ωB97M-V": {"on_each_member's_sign": {"agree": 3, "disagree": 0}, "on_each_pair's_order": {"agree": 3, "disagree": 0}, "mean_difference": -1.27, "mean_absolute_difference_as_percent_of_the_mean_size": 1.9, "mean_absolute_difference_in_changes_between_members_as_percent_of_their_mean_size": 7.6}, "ωB97M-V in C-PCM against ωB97M-V": {"on_each_member's_sign": {"agree": 3, "disagree": 0}, "on_each_pair's_order": {"agree": 3, "disagree": 0}, "mean_difference": 11.8, "mean_absolute_difference_as_percent_of_the_mean_size": 11.8, "mean_absolute_difference_in_changes_between_members_as_percent_of_their_mean_size": 8.4}}}]}